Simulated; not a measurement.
{"series": "Paramagnetic pairs with an interstitial O in bixbyite Y₂O₃, at the charge +1", "what_changes": "its partner (a small v is a vacancy)", "about": "These values are gathered from the members' own records, and the series may have further members that aren't given here. A pair of members is compared in the methods that have both. The methods disagree on it if two put it in opposite orders, each by more than any stated margin, and it's otherwise too close to tell if one is within that margin. Signs are counted likewise. A percentage is null where the mean size is within the margin. Agreement between methods doesn't show that they're right.", "quantities": [{"quantity": "the principal hyperfine coupling of ¹⁷O, for the shell and along the axis where it's largest in HSE06, in MHz", "methods_and_checks": ["These are calculated by DFT in VASP, in HSE06, a dielectric-dependent PBE0, r²SCAN and PBEsol, all at HSE06's static structure, with no spin–orbit coupling. Even in the hybrids, a small isotropic part can be off by tens of per cent or more for that reason, as each record's tests on radicals show. Each cell has one k-point. For the same spin density a coupling goes as 1/S. Against measured couplings, HSE06's median error in size was 7% for nuclei other than transition-metal guests' own, which passed our check, and 39% for those, which missed it: d³ and d⁵ ions were too small, and the d⁷ and d⁸ ions of Co, Ni and Cu too large."], "members": [{"member": "Al_Y, S = 1/2", "note": "on site 2 of Y's 2 kinds (6 O at a mean 2.28 Å in the crystal); never the lowest charge", "HSE06": -278.0, "DD-PBE0": -283.0, "r²SCAN": -284.0, "PBEsol": -183.0}, {"member": "O_i, S = 1/2", "HSE06": -241.0, "DD-PBE0": -244.0, "r²SCAN": -248.0, "PBEsol": -175.0}], "agreement": {"margin": 1.0, "all methods": {"on_each_member's_sign": {"agree": 2, "disagree": 0}, "on_each_pair's_order": {"agree": 1, "disagree": 0}}, "DD-PBE0 against HSE06": {"on_each_member's_sign": {"agree": 2, "disagree": 0}, "on_each_pair's_order": {"agree": 1, "disagree": 0}, "mean_difference": -4.0, "mean_absolute_difference_as_percent_of_the_mean_size": 1.5, "mean_absolute_difference_in_changes_between_members_as_percent_of_their_mean_size": 5.4}, "r²SCAN against HSE06": {"on_each_member's_sign": {"agree": 2, "disagree": 0}, "on_each_pair's_order": {"agree": 1, "disagree": 0}, "mean_difference": -6.5, "mean_absolute_difference_as_percent_of_the_mean_size": 2.5, "mean_absolute_difference_in_changes_between_members_as_percent_of_their_mean_size": 2.7}, "PBEsol against HSE06": {"on_each_member's_sign": {"agree": 2, "disagree": 0}, "on_each_pair's_order": {"agree": 1, "disagree": 0}, "mean_difference": 80.5, "mean_absolute_difference_as_percent_of_the_mean_size": 31.0, "mean_absolute_difference_in_changes_between_members_as_percent_of_their_mean_size": 78.4}}}, {"quantity": "the principal hyperfine coupling of ⁸⁹Y, for the shell and along the axis where it's largest in HSE06, in MHz", "methods_and_checks": ["These are calculated by DFT in VASP, in HSE06, a dielectric-dependent PBE0, r²SCAN and PBEsol, all at HSE06's static structure, with no spin–orbit coupling. Even in the hybrids, a small isotropic part can be off by tens of per cent or more for that reason, as each record's tests on radicals show. Each cell has one k-point. For the same spin density a coupling goes as 1/S. Against measured couplings, HSE06's median error in size was 7% for nuclei other than transition-metal guests' own, which passed our check, and 39% for those, which missed it: d³ and d⁵ ions were too small, and the d⁷ and d⁸ ions of Co, Ni and Cu too large."], "members": [{"member": "Al_Y, S = 1/2", "note": "on site 2 of Y's 2 kinds (6 O at a mean 2.28 Å in the crystal); never the lowest charge", "HSE06": 6.53, "DD-PBE0": 6.64, "r²SCAN": 6.08, "PBEsol": 4.46}, {"member": "O_i, S = 1/2", "HSE06": 3.15, "DD-PBE0": 3.17, "r²SCAN": 3.48, "PBEsol": 2.94}], "agreement": {"margin": 1.0, "all methods": {"on_each_member's_sign": {"agree": 2, "disagree": 0}, "on_each_pair's_order": {"agree": 1, "disagree": 0}}, "DD-PBE0 against HSE06": {"on_each_member's_sign": {"agree": 2, "disagree": 0}, "on_each_pair's_order": {"agree": 1, "disagree": 0}, "mean_difference": 0.065, "mean_absolute_difference_as_percent_of_the_mean_size": 1.3, "mean_absolute_difference_in_changes_between_members_as_percent_of_their_mean_size": 2.7}, "r²SCAN against HSE06": {"on_each_member's_sign": {"agree": 2, "disagree": 0}, "on_each_pair's_order": {"agree": 1, "disagree": 0}, "mean_difference": -0.06, "mean_absolute_difference_as_percent_of_the_mean_size": 8.1, "mean_absolute_difference_in_changes_between_members_as_percent_of_their_mean_size": 23.1}, "PBEsol against HSE06": {"on_each_member's_sign": {"agree": 2, "disagree": 0}, "on_each_pair's_order": {"agree": 1, "disagree": 0}, "mean_difference": -1.14, "mean_absolute_difference_as_percent_of_the_mean_size": 23.6, "mean_absolute_difference_in_changes_between_members_as_percent_of_their_mean_size": 55.0}}}]}